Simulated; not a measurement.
{"property": "nucleation of a metal on a surface: a small cluster", "metal": "Ti", "atoms": 3, "substrate": "bare InP(110)", "series": ["Ti clusters on bare InP(110), by the number of atoms", "Clusters of 3 atoms on bare InP(110), by the metal", "Clusters of 3 Ti atoms, by the substrate"], "slab": "The slab was cut from the bulk crystal, with 5 atomic layers and a bare, relaxed back. The lowest 2 are held. Its cell has 60 atoms.", "method": "Plane-wave PAW DFT, with a dipole correction, a 2×2 k-mesh shifted off Γ and 0.03 eV of Gaussian smearing, from which the energies are extrapolated to none. r²SCAN+rVV10 (cutoff 450 eV) chose the structures. PBEsol (420 eV) and rev-vdW-DF2 (420 eV) relaxed those again wherever they give a value, with no wider search. All are on r²SCAN+rVV10's lattice. In the DFT code each final energy had a search for lower electronic states with collinear spins, which doesn't try every magnetic order. There is no spin–orbit, zero-point or thermal term, and no vibrations were calculated. The free atom is in each method's lowest state, which needn't be the real atom's.", "search": "The learned potentials PET-MAD-S v1.6.0 and PET-OMat-S v1.0.0 (with D3) and a third one relaxed 530 random, grown and altered starts, and any that split or came within 4.3 Å of its periodic image was dropped. r²SCAN+rVV10 at 450 eV on a 1×1 k-mesh shifted off Γ began to relax 9 of their low structures, and went on with 3, of which 1 had the full settings. A potential also chose some of the relaxations' steps, but every structure here ends on DFT's own forces (at most 0.06 eV/Å, or 0.08 in the other relaxed methods).", "definitions": "On the learned potentials most of this metal's clusters break bonds of this surface, so flat and heaped ones aren't compared. The energies are of the lowest structure that was met by relaxing clusters onto the surface, and include any reaction, so the binding against free atoms is only a lower bound. A positive binding is a gain.", "known_errors": "This method missed our own marks against measurements. In r²SCAN+rVV10, dimers' binding on metals had a median error of 47% (0.09 eV; always guessing the measured median gives 34%), too strong in 6 of 14, with the right sign in 10 of 11 changes over 0.1 eV. Lone atoms' binding, nearly all on metals, had a median error of 26% (0.53 eV; always guessing the measured median gives 15%), too strong in 21 of 26, with the right sign in 48 of 62 changes over 0.1 eV. Whether the flat cluster of six is the lower gave the observed wetting in 50 of 59 pairs, and wrongly said 'wets' in 9 and 'does not wet' in 0, while guessing that metals alone are wetted gets 50. No nitride, silica or passivated face was among these. A search of twice the effort from another seed, on 5 random pairs of this sort, ended over 0.1 eV lower for 3 of 10 structures and as much higher for 1 (by at most 0.6 eV, or 4% of that one's binding against free atoms).", "doubts": ["Some of these results are doubtful; see the notes after them."], "energies_eV": {"binding per atom, against lone adatoms": {"r²SCAN+rVV10": 0.6, "PBEsol": 0.96, "rev-vdW-DF2": 0.8}, "energy per atom over the bulk metal": {"r²SCAN+rVV10": -0.04, "PBEsol": -0.09, "rev-vdW-DF2": -0.2}, "binding per atom, against free atoms": {"r²SCAN+rVV10": 4.92, "PBEsol": 5.91, "rev-vdW-DF2": 5.58}}, "agreement_on_the_sign": {"binding per atom, against lone adatoms": "all 3 methods agree"}, "structures_in_r²SCAN+rVV10": {"surface_cell_ang": [[12.49, 0.0], [0.0, 11.77]], "lowest": {"shape": "planar", "distances_between_neighbours_ang": [2.88, 2.89], "each_atom's_nearest_in_the_slab_ang": ["P 2.35, P 2.49, P 2.49, P 2.53", "P 2.33, P 2.36, P 2.44", "P 2.32, P 2.36, P 2.44"], "heights_over_the_clean_slab's_highest_atom_but_H_ang": [-1.01, -0.23, -0.23], "slab_bonds_parted": {"In–P": 2}, "largest_move_of_a_slab_atom_but_H_ang": 2.03, "bader_charge_e": 4.08, "atoms'_Hirshfeld_moments_muB": [0.0, 0.0, 0.0], "moment_of_the_cell_muB": 0.0, "highest_filled_and_lowest_empty_level_on_the_mesh_from_the_vacuum_eV": [-5.04, -4.25], "binding_within_the_cluster_lifted_off_and_frozen_eV": 2.43, "binding_of_that_frozen_cluster_to_the_slab_eV": 12.32, "distance_to_its_periodic_image_ang": 8.4, "atoms_from_its_middle_ang": ["Ti 0.00 1.26 -0.52", "Ti -2.03 -0.63 0.26", "Ti 2.03 -0.63 0.26"], "nearest_slab_atoms_ang": ["P 0.00 -0.43 1.37", "P 0.00 3.46 0.30", "P -3.78 -2.20 0.49", "P 3.78 -2.20 0.49", "P -1.90 0.46 -1.91", "P 1.90 0.46 -1.92", "In 2.51 2.17 0.58", "In -2.51 2.17 0.58", "In -1.46 -3.54 0.00", "In 1.46 -3.55 0.00", "In 4.21 -1.06 -1.77", "In -4.21 -1.06 -1.77", "In 0.00 -1.55 -1.82"]}}, "lone_adatom": {"binding_against_the_free_atom_eV": {"r²SCAN+rVV10": 4.32, "PBEsol": 4.95, "rev-vdW-DF2": 4.79}, "in_r²SCAN+rVV10": {"each_atom's_nearest_in_the_slab_ang": ["P 2.44, P 2.44, P 2.48"], "heights_over_the_clean_slab's_highest_atom_but_H_ang": [-0.39], "slab_bonds_parted": {"In–P": 3}, "largest_move_of_a_slab_atom_but_H_ang": 3.28, "bader_charge_e": 1.32, "atoms'_Hirshfeld_moments_muB": [1.4], "moment_of_the_cell_muB": 2.0, "highest_filled_and_lowest_empty_level_on_the_mesh_from_the_vacuum_eV": [-4.35, -3.62]}}, "free_atom's_unpaired_electrons": {"r²SCAN+rVV10": 4.0, "PBEsol": 4.0, "rev-vdW-DF2": 3.5, "HSE06+D3(BJ)": 2.0}, "bulk_metal_cohesive_energy_eV": {"r²SCAN+rVV10": 4.87, "PBEsol": 5.82, "rev-vdW-DF2": 5.38}, "clean_slab_in_r²SCAN+rVV10": {"band_edges_from_the_vacuum_on_a_2x2_mesh_through_Gamma_eV": [-5.41, -4.07]}, "other_runs": "Those of the lone adatom, the clean slab and the other references are in this pair's record of two atoms, and each smaller cluster's in its own.", "notes_on_the_results": {"doubts": ["An atom of the lowest cluster of 2 lies 1.0 Å below the slab's highest atom but H, and so in the surface or a hollow of it.", "Under the lowest cluster, a slab atom over 4.5 Å away moved by 1.3 Å, so its energy may include a change of the surface itself.", "An atom of the lowest cluster lies 1.0 Å below the slab's highest atom but H, and so in the surface or a hollow of it.", "On the learned potentials, bonds of the slab parted under 72% of the clusters of four that were let down on it. Such structures are many, so a lower one may well have been missed, for the lone adatom too.", "The program questioned the state or energy of the lowest cluster of 2 in HSE06+D3(BJ) (dispersion_reference_change)."]}, "run_times": ["relaxations with a learned potential, and not DFT, 2 runs (63 atoms): 9 to 18 s each on one shared H100.", "search for a cluster's structures on the learned potential PET-MAD-S v1.6.0 (63 atoms): 721 s on 8 vCPUs (AMD EPYC).", "search for a cluster's structures on the learned potential PET-OMat-S v1.0.0 (63 atoms): 415 s on 8 vCPUs (Intel Xeon).", "r²SCAN+rVV10 points of a first look at a cluster, in the DFT code, 5 runs (63 atoms): 199 to 560 s each on 8 vCPUs (AMD EPYC, AMD EPYC 9755, Intel Xeon).", "r²SCAN+rVV10 points of a first look at a cluster (first steps chosen on PET-MAD-S v1.6.0, corrected to them), in the DFT code (63 atoms): 171 s on 8 vCPUs (AMD EPYC 9755).", "r²SCAN+rVV10 points of a first look at a cluster (first steps chosen on PET-OMat-S v1.0.0, corrected to them), in the DFT code, 3 runs (63 atoms): 119 to 251 s each on 8 vCPUs (AMD EPYC, AMD EPYC 9755).", "r²SCAN+rVV10 points that relax a cluster (first steps chosen on PET-MAD-S v1.6.0, corrected to them), in the DFT code (63 atoms): 60 s on 8 vCPUs (AMD EPYC 9755).", "r²SCAN+rVV10 points that relax a cluster, in the DFT code (63 atoms): 28 s on 8 vCPUs (AMD EPYC 9755).", "r²SCAN+rVV10 points that relax a cluster (first steps chosen on PET-OMat-S v1.0.0, corrected to them), in the DFT code (63 atoms): 141 s on 8 vCPUs (AMD EPYC 9755).", "r²SCAN+rVV10 points that relax a cluster, with the search for lower states (first steps chosen on PET-MAD-S v1.6.0, corrected to them), in the DFT code (63 atoms): 652 s on 16 vCPUs (AMD EPYC 9755).", "PBEsol points that relax a cluster, with the search for lower states (first steps chosen on PET-MAD-S v1.6.0, corrected to them), in the DFT code (63 atoms): 159 s on 16 vCPUs (Intel Xeon 6975P-C).", "rev-vdW-DF2 points that relax a cluster, with the search for lower states (first steps chosen on PET-MAD-S v1.6.0, corrected to them), in the DFT code (63 atoms): 129 s on 16 vCPUs (AMD EPYC).", "r²SCAN+rVV10 single points of a cluster lifted off its slab, with the search for lower states, in the DFT code (3 atoms): 618 s on 8 vCPUs (AMD EPYC 9755)."]}